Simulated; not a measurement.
{"material": "P6/mmm LaGa₂(10-12) on P4mm BaTiO₃(100)", "family": "metals on semiconductors and insulators", "design": {"substrate": "BaTiO3", "film": "LaGa2", "fit": 1}, "method": "One abrupt interface between two stoichiometric slabs in vacuum, at 0 K, with the film strained to the substrate. Indices are on the axes of each space group's standard setting. Each crystal was relaxed beforehand in r²SCAN+rVV10 in VASP. The learned potential PET-MAD ranked its faces and endings, and with D3 chose the arrangement, and but for magnetic metals and some other magnets set the film's thinning and inner displacements and each slab's far face, which DFT holds as they are. r²SCAN+rVV10 in our DFT code (PAW, 480 eV, dipole correction) relaxed up to 6 Å on each side of the interface, and the same atoms of each slab alone, for up to three pairs of endings. The values are those of the pair with the highest work of separation less the cost of its two cuts, which is the potential's less what the bare slabs gain in DFT. Band edges are those of the unstrained bulk crystals in HSE06, plus any spin–orbit shift from r²SCAN in VASP, lined up by the atoms' potentials in each slab's middle, and followed to the interface along any field there.", "check_against_measurements": {"summary": "The barriers were compared with published measurements on 249 pairs, whatever face was measured and with a pair's two barriers related by its measured gap, and were 0.45 eV off for electrons and 0.53 for holes (root mean square), with the largest misses on wide gaps. Their differences between two substrates under one metal beat predicting none, though for electrons only narrowly without the gaps of over 5 eV, but those between two metals on one substrate didn't: they were 0.44 eV off against 0.38, though 70% of those measured at 0.2 eV or more had the right sign. The works were compared with those of 62 pairs, mostly from liquid drops on ceramics or glass and then raised by 28% (the median by which the solid metals' calculated surface energies exceed their liquids' measured surface tensions), and were 0.76 J/m² too high on average, most of all on nitrides, SiC and diamond, and their differences were worse than predicting none (1.04 against 0.54 J/m²). The dipole is unchecked. Where two metals' barriers were calculated to differ by 0.65 eV or more, the measured difference was typically a third of that, so a ranking of metals is the calculation's, and may not hold in real contacts. The 25 electron barriers that were calculated at 0.6 eV or less, with 1.5 eV or more for holes, were 0.5 eV too low on average. About a fifth of the library was added after this comparison: most of its magnets, ordered alloys and semimetals, every crystal of over 24 atoms, and those with Pr, Nd or a noble gas. Eleven electron barriers with those metals, seven of them Cr's, were then 0.77 eV off, or 0.43 without Cr on BN, which was 2.2 eV too low. Three more were stopped unfinished.", "properties": {"electron barrier": {"bar": "missed, with an error in a change of substrate of 0.63 eV, against a bar of 0.40 and 1.31 for predicting no change", "least_change_taken_as_resolved": "0.65 eV"}, "hole barrier": {"bar": "missed, with an error in a change of substrate of 0.80 eV, against a bar of 0.40 and 1.71 for predicting no change", "least_change_taken_as_resolved": "0.8 eV"}}, "failed": {"a barrier's change between two metals on one substrate": "an error of 0.44 eV, against a bar of 0.40 and 0.38 for predicting no change", "work of separation": "an error in a change of 1.04 J/m², against a bar of 0.45 and 0.54 for predicting no change"}}, "known_limit": "Against measurements of liquid metals on crystals with a gap, this method's works of separation did worse than predicting no change. They are those of ideal, clean faces, and can be many times the measured ones, above all on diamond, SiC and nitrides.", "warnings": ["Nothing tests how far the two crystals would react in time, or whether this interface could be grown. Other faces, endings or oxygen contents can give very different values."], "caution": "Some of these results are doubtful; see the notes after them.", "substrate": {"formula": "BaTiO3", "space_group": "P4mm", "lattice_lengths_A": [3.976, 3.976, 4.038], "face": "(100)", "cells_in_the_ending": 1, "outer_planes_before_relaxing": "TiO₂, BaO at 2.0 Å", "on_the_relaxed_bare_face": "each element's outermost atom lies at a depth of 0.0 Å for O, 0.1 Å for Ti and 1.9 Å for Ba", "hse06_gap_eV": 3.28, "r2scan_rvv10_gap_without_spin_orbit_coupling_eV": 2.21, "spin_orbit_coupling_included": true, "bare_ionisation_energy_eV": 7.46, "bare_electron_affinity_eV": 4.17}, "film": {"formula": "LaGa2", "space_group": "P6/mmm", "lattice_lengths_A": [4.283, 4.283, 4.457], "face": "(10-12)", "cells_in_the_ending": 1, "outer_planes_before_relaxing": "La, Ga at 0.6 Å, Ga at 1.3 Å, La at 1.9 Å", "on_the_relaxed_bare_face": "each element's outermost atom lies at a depth of 0.0 Å for La and 0.7 Å for Ga", "note": "The lattice lengths are the unstrained crystal's, and the bare levels the strained film's.", "bare_work_function_eV": 2.59}, "fit": "2 cells of LaGa₂(10-12) on 5 of BaTiO₃(100), with [1-210] along [02-1], in 80.3 Å² and 167 atoms; the film is strained by +4.7% and +3.4% in the plane and −3.1% along its normal", "values": {"electron_barrier_eV": 0.06, "hole_barrier_eV": 3.22, "work_of_separation_J_per_m2": 2.17, "shortest_distance_across_A": 2.34, "interface_dipole_eV": -1.65}, "standard_errors": {"electron_barrier_eV": 0.2, "hole_barrier_eV": 0.2, "interface_dipole_eV": 0.2}, "definitions": {"electron_barrier_eV": "The substrate's conduction edge less the Fermi level.", "hole_barrier_eV": "The Fermi level less the substrate's valence edge.", "work_of_separation_J_per_m2": "The energy to part the interface into two relaxed slabs, with the film still strained.", "shortest_distance_across_A": "The shortest distance between an atom of the substrate and one of the film.", "interface_dipole_eV": "How far joining raises the film's levels against the substrate's, from where a common vacuum level puts them.", "standard_errors": "Rough allowances for tied endings, a field in a slab, charge in r²SCAN's bands or a semimetal's gap on the k-mesh. They aren't statistical, and leave out the method's own error."}, "search": ["the learned potential PET-MAD, with D3's dispersion, relaxed 64 placings of 4 pairs of endings, and has a work of separation of 2.29 J/m² for this one", "BaTiO₃ ends, before relaxing and in one cell of its face, in TiO₂, BaO at 2.0 Å", "LaGa₂ ends, before relaxing and in one cell of its face, in La, Ga at 0.6 Å, Ga at 1.3 Å, La at 1.9 Å"], "other_endings": ["in the same DFT with LaGa₂ ending in Ga, Ga at 0.6 Å, La at 1.3 Å, Ga at 1.9 Å, which ranks 0.73 J/m² behind: electron barrier 0.08 eV, hole barrier 3.21 eV, dipole −0.47 eV and work of separation 1.48 J/m², with a bare work function of 3.78 eV for LaGa₂ and Ga–O nearest across (its joined cell's furthest atom, of Ga, moved 2.75 Å; less sure, for charge in r²SCAN's own bands and a rearranged joined cell)", "in the same DFT with BaTiO₃ ending in BaO, TiO₂ at 2.0 Å, which ranks 1.27 J/m² behind: electron barrier 0.12 eV, hole barrier 3.17 eV, dipole +1.93 eV and work of separation 0.90 J/m², with a bare ionisation energy of 3.83 eV for BaTiO₃ and La–O nearest across (its joined cell's furthest atom, of La, moved 0.70 Å; less sure, for charge in r²SCAN's own bands and the start of a reaction or of mixing)"], "bonding": "shortest distance across 2.34 Å (La–O, the film's atom first); contacts within 1.17 times their covalent radii and 0.7 Å of both atoms' shortest: La–O 16.2 per nm² at 2.34–2.61 Å, Ga–Ti 3.7 per nm² at 2.93–3.27 Å", "structure": {"cell_A": [[-7.952, 4.038, 0.0], [-3.976, -8.076, 0.0], [0.0, 0.0, 44.8]], "symbols": "Ba O Ti O O Ba O Ti O O Ba O Ti O O Ba O Ti O O Ba O Ti O O Ba O Ti O O Ba O Ti O O Ba O Ti O O Ba O Ti O O Ba O Ti O O Ba O Ti O O Ba O Ti O O Ba O Ti O O Ba O Ti O O Ba O Ti O O Ba O Ti O O Ba O Ti O O Ba O Ti O O Ba O Ti O O Ba O Ti O O Ba O Ti O O Ba O Ti O O Ba O Ti O O Ba O Ti O O Ba O Ti O O Ga Ga La Ga Ga La Ga Ga La Ga Ga La Ga Ga La Ga Ga La Ga Ga La Ga Ga La Ga Ga La Ga Ga La Ga Ga La Ga Ga La Ga Ga La Ga Ga La", "substrate_atoms": 125, "positions_from_the_learned_potential_A": [[-7.94, -4.02, 7.02], [-5.97, -2.07, 6.97], [-5.95, -1.96, 8.87], [-5.97, -0.07, 8.88], [-7.96, -2.06, 8.88], [-7.95, -4.02, 10.92], [-5.97, -2.07, 10.91], [-5.96, -1.95, 12.88], [-5.96, -0.08, 12.88], [-7.95, -2.06, 12.88], [-7.95, -4.03, 14.87], [-5.96, -2.06, 14.87], [-5.96, -1.95, 16.86], [-5.96, -0.08, 16.86], [-7.95, -2.06, 16.86], [-7.95, -4.03, 18.85], [-5.96, -2.06, 18.85], [-5.97, -1.98, 20.8], [-5.95, -0.06, 20.84], [-7.94, -2.05, 20.85], [-7.98, -4.03, 22.74], [-5.94, -2.03, 22.84], [-5.97, -2.03, 24.79], [-5.92, -0.0, 24.92], [-7.95, -2.13, 24.77], [-7.94, 0.02, 7.02], [-5.97, 1.97, 6.97], [-5.95, 2.07, 8.87], [-9.94, -4.11, 8.88], [-7.96, 1.98, 8.88], [-7.95, 0.01, 10.92], [-5.97, 1.97, 10.91], [-5.96, 2.09, 12.88], [-9.94, -4.12, 12.88], [-7.95, 1.97, 12.88], [-7.95, 0.01, 14.87], [-5.96, 1.97, 14.87], [-5.96, 2.09, 16.86], [-9.94, -4.12, 16.86], [-7.95, 1.97, 16.86], [-7.95, 0.01, 18.85], [-5.96, 1.97, 18.85], [-5.97, 2.04, 20.73], [-9.95, -4.13, 20.85], [-7.94, 1.97, 20.85], [-7.94, -0.03, 22.78], [-6.01, 1.97, 22.91], [-6.0, 1.91, 24.73], [-9.95, -4.15, 24.97], [-7.91, 2.01, 25.33], [-3.97, -4.02, 7.02], [-2.0, -2.07, 6.97], [-1.97, -1.96, 8.87], [-1.99, -0.07, 8.88], [-3.98, -2.06, 8.88], [-3.97, -4.02, 10.92], [-1.99, -2.07, 10.91], [-1.99, -1.95, 12.88], [-1.99, -0.08, 12.88], [-3.98, -2.06, 12.88], [-3.98, -4.03, 14.87], [-1.99, -2.06, 14.87], [-1.99, -1.95, 16.86], [-1.99, -0.08, 16.86], [-3.98, -2.06, 16.86], [-3.98, -4.03, 18.85], [-1.99, -2.06, 18.85], [-1.99, -1.99, 20.78], [-1.97, -0.07, 20.85], [-3.95, -2.06, 20.87], [-3.98, -4.03, 22.83], [-1.91, -2.0, 22.93], [-2.04, -2.14, 24.84], [-1.99, -0.02, 25.09], [-3.96, -1.97, 24.88], [-3.97, 0.02, 7.02], [-5.97, -6.11, 6.97], [-5.95, -6.0, 8.87], [-5.97, -4.11, 8.88], [-3.98, 1.98, 8.88], [-3.97, 0.01, 10.92], [-5.97, -6.1, 10.91], [-5.96, -5.99, 12.88], [-5.96, -4.12, 12.88], [-3.98, 1.97, 12.88], [-3.98, 0.01, 14.87], [-5.96, -6.1, 14.87], [-5.96, -5.99, 16.86], [-5.96, -4.12, 16.86], [-3.98, 1.97, 16.86], [-3.98, 0.01, 18.85], [-5.96, -6.1, 18.85], [-5.97, -6.02, 20.75], [-5.96, -4.12, 20.86], [-3.98, 1.97, 20.86], [-3.95, -0.04, 22.79], [-6.01, -6.12, 22.89], [-5.93, -6.0, 24.72], [-6.06, -4.1, 24.86], [-4.01, 1.91, 25.05], [-3.97, -8.06, 7.02], [-9.95, -2.07, 6.97], [-9.92, -1.96, 8.87], [-9.94, -0.07, 8.88], [-3.98, -6.1, 8.88], [-3.97, -8.06, 10.92], [-9.94, -2.07, 10.91], [-9.94, -1.95, 12.88], [-9.94, -0.08, 12.88], [-3.98, -6.1, 12.88], [-3.98, -8.06, 14.87], [-9.94, -2.06, 14.87], [-9.94, -1.95, 16.86], [-9.94, -0.08, 16.86], [-3.98, -6.1, 16.86], [-3.98, -8.06, 18.85], [-9.94, -2.06, 18.85], [-9.95, -1.97, 20.81], [-9.94, -0.06, 20.86], [-3.99, -6.1, 20.86], [-11.91, -4.04, 22.76], [-9.96, -2.08, 22.82], [-9.84, -1.86, 24.77], [-9.9, -0.02, 24.76], [-4.01, -6.1, 24.87], [-6.7, 3.3, 37.83], [-8.15, -4.69, 37.32], [-1.58, -1.4, 37.21], [-3.06, -4.46, 36.35], [-8.49, -0.34, 35.85], [-9.88, -3.17, 35.28], [-7.4, 1.89, 35.01], [-4.97, 1.77, 34.13], [-2.45, -3.22, 33.49], [-3.96, -6.27, 32.91], [-9.43, -2.25, 32.29], [-6.96, 2.77, 31.67], [-8.31, -0.06, 31.21], [-5.92, -0.3, 30.0], [-3.4, -5.25, 30.0], [-0.92, -0.02, 29.48], [-10.25, -3.98, 29.05], [-7.82, 0.91, 27.69], [-9.46, -1.77, 27.65], [-6.55, -1.69, 27.71], [-7.98, -4.12, 26.42], [-2.73, 1.28, 37.83], [-4.17, -6.71, 37.32], [-5.56, 0.62, 37.21], [-7.04, -2.44, 36.35], [-4.51, -2.36, 35.85], [-5.91, -5.19, 35.28], [-3.43, -0.13, 35.01], [-1.0, -0.25, 34.13], [-6.42, -1.2, 33.49], [-7.93, -4.25, 32.91], [-5.46, -4.27, 32.29], [-2.98, 0.75, 31.67], [-4.43, -2.25, 30.87], [-1.94, -2.29, 30.17], [-7.47, -3.22, 30.11], [-4.86, 1.94, 29.05], [-6.21, -6.09, 28.37], [-3.95, -0.14, 26.62], [-5.13, -3.64, 28.21], [-2.76, -3.24, 27.67], [-3.94, -7.85, 26.41]], "relaxed_positions_A": [[-7.94, -4.02, 7.02], [-5.97, -2.07, 6.97], [-5.95, -1.96, 8.87], [-5.97, -0.07, 8.88], [-7.96, -2.06, 8.88], [-7.95, -4.02, 10.92], [-5.97, -2.07, 10.91], [-5.96, -1.95, 12.88], [-5.96, -0.08, 12.88], [-7.95, -2.06, 12.88], [-7.95, -4.03, 14.87], [-5.96, -2.06, 14.87], [-5.96, -1.95, 16.86], [-5.96, -0.08, 16.86], [-7.95, -2.06, 16.86], [-7.95, -4.03, 18.85], [-5.96, -2.06, 18.85], [-5.96, -2.0, 20.8], [-5.96, -0.06, 20.86], [-7.95, -2.06, 20.86], [-7.98, -4.03, 22.73], [-5.94, -2.04, 22.89], [-5.98, -2.02, 24.78], [-5.89, -0.02, 24.95], [-7.95, -2.12, 24.8], [-7.94, 0.02, 7.02], [-5.97, 1.97, 6.97], [-5.95, 2.07, 8.87], [-9.94, -4.11, 8.88], [-7.96, 1.98, 8.88], [-7.95, 0.01, 10.92], [-5.97, 1.97, 10.91], [-5.96, 2.09, 12.88], [-9.94, -4.12, 12.88], [-7.95, 1.97, 12.88], [-7.95, 0.01, 14.87], [-5.96, 1.97, 14.87], [-5.96, 2.09, 16.86], [-9.94, -4.12, 16.86], [-7.95, 1.97, 16.86], [-7.95, 0.01, 18.85], [-5.96, 1.97, 18.85], [-5.97, 2.03, 20.75], [-9.95, -4.13, 20.85], [-7.94, 1.97, 20.86], [-7.94, -0.04, 22.78], [-6.02, 1.97, 22.95], [-5.99, 1.92, 24.76], [-9.94, -4.17, 24.98], [-7.9, 2.0, 25.37], [-3.97, -4.02, 7.02], [-2.0, -2.07, 6.97], [-1.97, -1.96, 8.87], [-1.99, -0.07, 8.88], [-3.98, -2.06, 8.88], [-3.97, -4.02, 10.92], [-1.99, -2.07, 10.91], [-1.99, -1.95, 12.88], [-1.99, -0.08, 12.88], [-3.98, -2.06, 12.88], [-3.98, -4.03, 14.87], [-1.99, -2.06, 14.87], [-1.99, -1.95, 16.86], [-1.99, -0.08, 16.86], [-3.98, -2.06, 16.86], [-3.98, -4.03, 18.85], [-1.99, -2.06, 18.85], [-1.99, -2.0, 20.79], [-1.98, -0.06, 20.85], [-3.95, -2.06, 20.88], [-3.98, -4.04, 22.83], [-1.91, -2.0, 22.96], [-2.03, -2.14, 24.83], [-1.98, -0.02, 25.08], [-3.95, -1.98, 24.92], [-3.97, 0.02, 7.02], [-5.97, -6.11, 6.97], [-5.95, -6.0, 8.87], [-5.97, -4.11, 8.88], [-3.98, 1.98, 8.88], [-3.97, 0.01, 10.92], [-5.97, -6.1, 10.91], [-5.96, -5.99, 12.88], [-5.96, -4.12, 12.88], [-3.98, 1.97, 12.88], [-3.98, 0.01, 14.87], [-5.96, -6.1, 14.87], [-5.96, -5.99, 16.86], [-5.96, -4.12, 16.86], [-3.98, 1.97, 16.86], [-3.98, 0.01, 18.85], [-5.96, -6.1, 18.85], [-5.96, -6.03, 20.77], [-5.97, -4.1, 20.86], [-4.0, 1.97, 20.87], [-3.96, -0.05, 22.78], [-6.02, -6.11, 22.9], [-5.94, -6.0, 24.74], [-6.06, -4.08, 24.9], [-4.01, 1.91, 25.08], [-3.97, -8.06, 7.02], [-9.95, -2.07, 6.97], [-9.92, -1.96, 8.87], [-9.94, -0.07, 8.88], [-3.98, -6.1, 8.88], [-3.97, -8.06, 10.92], [-9.94, -2.07, 10.91], [-9.94, -1.95, 12.88], [-9.94, -0.08, 12.88], [-3.98, -6.1, 12.88], [-3.98, -8.06, 14.87], [-9.94, -2.06, 14.87], [-9.94, -1.95, 16.86], [-9.94, -0.08, 16.86], [-3.98, -6.1, 16.86], [-3.98, -8.06, 18.85], [-9.94, -2.06, 18.85], [-9.94, -1.98, 20.82], [-9.94, -0.06, 20.88], [-4.0, -6.09, 20.87], [-11.92, -4.03, 22.75], [-9.96, -2.09, 22.85], [-9.85, -1.86, 24.78], [-9.89, -0.01, 24.76], [-4.01, -6.08, 24.87], [-6.65, 3.38, 38.0], [-8.09, -4.61, 37.49], [-1.52, -1.32, 37.38], [-3.0, -4.37, 36.52], [-8.43, -0.25, 36.02], [-9.82, -3.09, 35.45], [-7.35, 1.97, 35.18], [-4.92, 1.85, 34.3], [-2.39, -3.13, 33.66], [-3.9, -6.19, 33.08], [-9.37, -2.17, 32.46], [-6.9, 2.86, 31.84], [-8.3, -0.06, 31.32], [-5.93, -0.27, 30.16], [-3.4, -5.33, 30.14], [-0.93, -0.09, 29.5], [-10.27, -4.02, 29.05], [-7.84, 0.95, 27.76], [-9.5, -1.8, 27.69], [-6.52, -1.68, 27.82], [-7.96, -4.11, 26.45], [-2.67, 1.36, 38.0], [-4.11, -6.63, 37.49], [-5.5, 0.7, 37.38], [-6.98, -2.35, 36.52], [-4.45, -2.27, 36.02], [-5.85, -5.11, 35.45], [-3.37, -0.05, 35.18], [-0.94, -0.16, 34.3], [-6.36, -1.11, 33.66], [-7.87, -4.17, 33.08], [-5.4, -4.19, 32.46], [-2.92, 0.84, 31.84], [-4.41, -2.22, 31.08], [-1.94, -2.31, 30.31], [-7.54, -3.25, 30.22], [-4.86, 1.93, 29.11], [-6.25, -6.12, 28.49], [-3.94, -0.17, 26.65], [-5.18, -3.71, 28.33], [-2.79, -3.28, 27.8], [-3.94, -7.84, 26.41]], "largest_force_eV_per_A": 0.039}, "notes_on_the_results": {"warnings": ["The Fermi level has reached r²SCAN's own conduction band, whose carriers hold it back, so the barriers are less sure. The edges are read just behind the relaxed atoms.", "The joined cell has rearranged, moving an atom of La in LaGa₂ by 1.9 Å, and another search could end elsewhere."]}, "run_times": ["structure search with the learned potential PET-MAD and D3 (167 atoms): 406 s on 16 vCPUs (Intel Xeon).", "r²SCAN+rVV10 potentials and edges of a bulk crystal in our DFT code (5 atoms): 7 s on 16 vCPUs (Intel Xeon).", "HSE06 band edges of a bulk crystal in our DFT code (5 atoms): 14 s on 16 vCPUs (Intel Xeon).", "r²SCAN+rVV10 relaxation of a slab in our DFT code, 8 runs (42 to 167 atoms): 102 to 3,984 s each on 16 vCPUs (AMD EPYC, Intel Xeon).", "r²SCAN+rVV10 single point of a slab in our DFT code, 3 runs (167 atoms): 208 to 386 s each on 60 vCPUs (AMD EPYC, Intel Xeon).", "r²SCAN+rVV10 single point of a slab in our DFT code, 4 runs (42 to 125 atoms): 58 to 177 s each on 16 vCPUs (AMD EPYC, Intel Xeon)."]}